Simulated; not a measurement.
{"formula": "CaCu4Ga", "space_group": "Cmmm", "property": "plasma frequency and Fermi velocity", "method": {"name": "r²SCAN", "program": "The DFT code and BoltzTraP2 26.3.1", "known_error": "In our tests on 28 metals, its plasma frequencies missed the measured ones by 13% in the median and were mostly too high, most of all in the magnets Fe and FeSn, at 1.7 and 2.6 times the measured."}, "notes": ["BoltzTraP2 interpolated the bands from 930 irreducible k-points. The sums over the Fermi surface are at 300 K, without spin–orbit coupling. The plasma frequency is Drude's, unscreened. All electrons are taken to have one mean free path λ, which isn't calculated. Correlations that make electrons heavier are left out."], "values": {"plasma_frequency_eV": 6.88, "rms_fermi_velocity_1e5_m_per_s": 8.37, "resistivity_times_mean_free_path_1e-16_ohm_m2": 9.37, "lowest_plasma_frequency_eV": 5.41, "highest_plasma_frequency_eV": 7.64, "resistivity_times_mean_free_path_along_best_axis_1e-16_ohm_m2": 7.6, "resistivity_times_mean_free_path_along_worst_axis_1e-16_ohm_m2": 14.7}, "structure": {"cell": {"a": 5.139, "b": 8.793, "c": 4.052}, "sites": [["Ca", "2a", 0, 0, 0], ["Cu", "4f", 0.25, 0.25, 0.5], ["Cu", "4i", 0, 0.3333, 0], ["Ga", "2c", 0.5, 0, 0.5]], "relaxed_in": "r²SCAN", "starting_structure": "a guess, made by putting other elements into another crystal's structure, and relaxing or resizing it with learned potentials"}, "ground_state": {"method": "r²SCAN", "program": "dft", "energy_above_hull_meV_per_atom": 0, "magnetic_order": "none"}, "notes_on_the_results": {"notes": ["The plasma frequency is 7.64 eV along c, 7.36 along b and 5.41 along a, with a root mean square of 6.88. On their own k-mesh, these sums have 0.39 states per eV and atom at the Fermi level.", "The resistivity times λ is 7.60 × 10⁻¹⁶ Ω m² along c, 8.28 along b and 14.7 along a, with a harmonic mean of 9.37."]}, "run_times": {"this_property": ["r²SCAN single point with band energies, 3 runs (6 atoms, 504 k-points): from 18 s (bands at 150 k-points) to 36 s (bands at 320 k-points) on 4 vCPUs (AMD EPYC), summing to 79 s.", "r²SCAN single point with band energies, 2 runs (6 atoms, 504 k-points): 12 s (bands at 360 k-points) and 20 s (bands at 930 k-points) on 16 vCPUs (AMD EPYC).", "BoltzTraP2, band interpolation and Boltzmann transport, 3 runs (6 atoms): from 10 s (3 bands, 150 irreducible k-points) to 14 s (5 bands, 930 irreducible k-points) on 4 vCPUs (Intel Xeon), summing to 37 s.", "Together these used 16 vCPU-minutes."]}}